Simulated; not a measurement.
{"material": "amorphous Sb₂₂Si₁₃Ge₁₂Se₃₂.₉S₂₀.₁", "family": "chalcogenide glasses", "design": {"Ge": 12, "As": 0, "Sb": 22, "Si": 13, "Ga": 0, "chalcogens": {"Se": 62, "S": 38}}, "nominal_atomic_percent": {"Sb": 22, "Si": 13, "Ge": 12, "Se": 32.86, "S": 20.14}, "method": "One small cell of this glass, which a learned potential quenched from the melt. r²SCAN-D3 in the DFT code relaxed the atoms without spin, in a cell whose volume the potential had set, and HSE06 was run on the result. A gap lies between a cell's highest filled and lowest empty levels at Γ. The gap without tail states leaves about four orbitals per hundred atoms out of each band. The formation energy is from the elements' crystals, with no correction. The quench is many orders of magnitude faster than any real melt's, and the glass has no hydrogen or pores, so a deposited film may be denser or lighter. This composition may crystallise or unmix when it is really melted. In tests r²SCAN-D3 lowered the potential's resting cells by 20 to 75 meV/atom, so the potential's structures are approximate.", "check_against_measurements": "None of these values has been checked against measurements.", "atoms_in_the_cell": {"Ge": 10, "S": 17, "Sb": 18, "Se": 27, "Si": 11}, "shows_crystalline_order": false, "formation_energy_ev_per_atom": -0.276, "r2scan_gap_ev": 1.157, "r2scan_gap_without_tail_states_ev": 1.882, "hse06_gap_ev": 1.495, "hse06_gap_without_tail_states_ev": 2.292, "relaxation": {"converged": true, "steps": 17, "energy_change_ev": -2.009, "largest_force_left_ev_per_angstrom": 0.039}, "structure_from_the_learned_potential": {"cubic_cell_side_angstrom": 13.513, "positions_angstrom": {"Ge": [[10.642, 4.801, 7.406], [7.07, 11.228, 4.5], [7.806, 2.059, 2.327], [1.013, 9.943, 11.714], [1.751, 3.596, 11.079], [3.472, 9.093, 8.585], [4.179, 1.896, 2.442], [5.309, 8.669, 3.548], [5.575, 3.599, 5.839], [8.991, 12.111, 7.241]], "S": [[3.102, 9.312, 12.516], [0.5, 12.021, 0.844], [8.46, 8.973, 11.949], [11.208, 0.101, 9.788], [0.765, 5.447, 9.723], [11.613, 0.857, 12.968], [11.257, 11.178, 11.93], [9.204, 11.586, 5.095], [12.836, 3.857, 7.006], [2.484, 10.497, 6.519], [3.592, 6.969, 7.453], [10.969, 4.265, 9.693], [1.506, 1.47, 0.088], [0.21, 2.187, 10.07], [10.625, 9.709, 1.227], [5.387, 6.727, 12.883], [6.567, 5.5, 6.629]], "Sb": [[11.635, 5.81, 0.776], [3.849, 0.031, 6.496], [0.011, 8.001, 1.228], [12.908, 7.695, 4.044], [1.972, 5.905, 0.942], [0.433, 6.813, 7.533], [13.503, 11.052, 6.65], [10.257, 0.938, 7.7], [9.419, 7.347, 10.3], [4.445, 11.975, 11.138], [3.579, 2.748, 7.45], [7.544, 1.934, 5.05], [3.11, 6.949, 11.943], [5.606, 0.046, 4.228], [9.207, 5.814, 4.003], [1.921, 3.559, 5.249], [11.963, 4.998, 3.558], [1.656, 0.678, 4.722]], "Se": [[8.052, 12.523, 11.268], [6.082, 9.481, 5.736], [8.836, 13.473, 1.739], [9.505, 3.339, 1.163], [4.199, 4.105, 3.848], [4.168, 12.552, 0.153], [2.048, 7.579, 4.353], [11.385, 7.206, 7.579], [9.951, 10.385, 8.621], [0.192, 4.437, 13.254], [8.133, 2.001, 8.8], [11.67, 7.663, 11.681], [5.956, 2.55, 0.93], [8.392, 5.335, 11.588], [3.748, 10.614, 3.066], [9.734, 8.324, 4.448], [7.185, 10.112, 2.232], [6.404, 7.817, 9.496], [8.588, 6.631, 1.555], [1.094, 8.853, 9.297], [5.093, 0.885, 10.345], [0.148, 10.869, 4.037], [12.348, 1.27, 2.736], [5.125, 4.559, 9.922], [6.667, 12.128, 7.858], [0.114, 0.126, 6.748], [1.802, 12.405, 10.916]], "Si": [[7.077, 0.133, 9.518], [5.357, 6.155, 8.276], [2.014, 12.954, 13.16], [12.948, 3.886, 9.122], [13.236, 0.505, 0.784], [6.333, 6.121, 11.099], [10.057, 11.918, 10.309], [10.402, 9.354, 12.615], [9.04, 8.721, 2.309], [2.179, 9.853, 4.477], [10.578, 1.337, 1.263]]}}, "structure_relaxed_by_dft": {"cubic_cell_side_angstrom": 13.513, "positions_angstrom": {"Ge": [[11.035, 4.87, 7.107], [6.877, 11.244, 4.531], [7.72, 2.135, 2.186], [0.944, 9.74, 11.45], [1.643, 3.883, 11.42], [3.868, 9.245, 8.021], [4.005, 2.613, 2.375], [5.715, 8.097, 3.763], [5.711, 3.806, 5.823], [8.899, 12.017, 7.241]], "S": [[3.003, 9.266, 12.428], [0.43, 11.856, 0.586], [8.326, 9.0, 12.023], [11.075, 0.177, 9.776], [0.261, 5.572, 10.354], [11.687, 1.055, 13.01], [10.982, 11.383, 12.163], [9.197, 11.387, 5.171], [13.217, 3.833, 7.278], [2.846, 10.617, 6.194], [3.828, 6.981, 7.197], [10.759, 4.134, 9.385], [1.645, 1.254, 0.08], [0.237, 2.297, 10.437], [10.498, 9.587, 1.369], [5.423, 6.639, 12.978], [6.943, 5.49, 6.794]], "Sb": [[11.943, 5.759, 0.746], [3.853, 0.407, 6.344], [0.116, 8.067, 1.215], [12.6, 7.903, 3.946], [2.223, 6.149, 1.369], [0.7, 6.753, 7.931], [0.262, 11.178, 6.424], [9.996, 0.945, 7.721], [9.377, 7.39, 10.357], [4.556, 11.731, 11.108], [3.629, 3.072, 7.356], [7.391, 1.901, 4.838], [3.106, 6.844, 12.202], [5.157, 0.521, 3.824], [9.267, 5.519, 3.797], [1.984, 3.917, 5.136], [12.113, 5.111, 3.552], [1.654, 0.943, 4.61]], "Se": [[7.885, 12.727, 11.225], [6.064, 9.327, 5.889], [8.722, 13.457, 1.695], [9.663, 3.283, 1.32], [4.344, 4.594, 3.932], [4.255, 12.337, 0.126], [1.433, 7.509, 5.049], [11.752, 7.283, 7.521], [9.937, 10.448, 8.749], [0.61, 4.267, 0.364], [7.838, 2.064, 8.67], [11.585, 7.877, 11.718], [5.908, 2.83, 0.873], [8.356, 5.288, 11.544], [3.652, 9.302, 2.701], [9.285, 8.044, 4.537], [7.031, 9.837, 2.257], [6.385, 7.864, 9.575], [8.561, 6.46, 1.43], [1.344, 9.101, 8.95], [4.808, 0.678, 10.213], [0.58, 11.049, 3.832], [12.326, 0.779, 2.755], [5.051, 4.677, 9.867], [6.563, 12.114, 7.768], [0.107, 0.22, 6.647], [1.911, 12.178, 10.871]], "Si": [[6.863, 0.171, 9.407], [5.523, 6.216, 8.207], [2.105, 12.745, 13.122], [12.839, 3.866, 9.387], [13.286, 0.398, 0.727], [6.312, 6.114, 11.139], [9.929, 12.003, 10.411], [10.253, 9.433, 12.722], [8.873, 8.506, 2.344], [2.236, 9.577, 4.381], [10.563, 1.202, 1.318]]}}, "run_times": ["a learned potential's quench at 0.5 K/ps in LAMMPS, 4 melts to a run, 4 runs (399 to 401 atoms): 5,772 to 7,921 s each on 4 vCPUs (AMD EPYC).", "a learned potential's quench of 6 small cells in LAMMPS (80 atoms): 246 s on 4 vCPUs (AMD EPYC).", "r²SCAN-D3 relaxation, 6 runs (80 to 83 atoms): 152 to 400 s each on 16 vCPUs (Intel Xeon).", "r²SCAN-D3 single point, 6 runs (80 to 83 atoms): 10 to 37 s each on 16 vCPUs (Intel Xeon).", "HSE06 single point, 6 runs (80 to 83 atoms): 38 to 71 s each on 16 vCPUs (Intel Xeon)."]}